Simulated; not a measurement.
{"reaction": "PtF6 + H2O2 → Pt(OOH)F5 + HF", "what": "Protolysis in the gas: the OOH of H2O2 takes the place of F on Pt, and that leaves with its H.", "about": "One reaction of two uncharged molecules in the gas. The first is a precursor for atomic layer or chemical vapour deposition, a fragment of one or the product of its earlier exchanges, and the other a co-reactant, etchant, by-product or radical that it may meet. Such reactions run where doses overlap, and are only analogues of those on a surface. The reaction was listed by rule, so the same pair may react faster in another way, and its molecules may never have been made. Each is taken as a monomer, though some, such as BH3 and many of Al's, dimerise. Formulas show which atoms are joined, and no multiple bonds.", "method": {"program": "PySCF 2.15.1, in Gaussian basis sets with density fitting. Elements beyond Kr have scalar-relativistic core potentials, and lighter ones no relativity.", "search": "The learned potential OrbMol-v2 searched each molecule's shapes, conformers and spins. It sought the path from random guesses with the bonds half made, and by drawing the free molecules together, and followed each saddle down on both sides. Isomers of one complex are taken to interconvert freely.", "structures": "The lowest few forms of each molecule and the lowest path's saddles were relaxed in ωB97X-D3(BJ), in def2-TZVP with def2-SVP on C and H. So were that path's intermediates, and the reactants' complex and the deepest one where the potential binds them by over 34 kJ/mol, in one whole spin. That functional also gave the harmonic vibrations (by finite differences), the dipoles, the Mayer bond orders and the Hirshfeld charges, whose free atoms are spherical, spin-restricted Hartree–Fock ones.", "energies": "Single points on those structures in def2-TZVPD, with no counterpoise correction. ωB97M-V is the main method, and each molecule has the spin that is lowest in it. Open shells are unrestricted, and so is a singlet saddle, pair's complex or molecule with a partly filled d shell, where ωB97X-D3(BJ) finds that lower. Those states were tested for stability only in that functional, from which the others start. The d⁰ molecules of Cr, Ru and Os were tested too, unless a doubt says otherwise, but are taken as open shells only where all four functionals prefer that by 8 kJ/mol or more, since exact exchange favours it. Other singlet molecules are restricted and untested. r²SCAN has no exact exchange, and usually puts barriers too low. Spin–orbit coupling is left out, but for the levels of free O, OH and halogen atoms, which are from separate first-order PBE0 runs in our DFT code.", "CCSD(T)": "On restricted Hartree–Fock orbitals with a frozen core, in def2-TZVPP, plus MP2's change on going to def2-QZVPP. It isn't extrapolated to a complete basis. Transition metals' outer s and p shells, and the d shells of Ga to Br and In to I, are correlated in these valence bases with no counterpoise correction, which overbinds their saddles and complexes (by up to 26 kJ/mol, or 39%, in a few tests in MP2).", "thermal_terms": "Ideal gases at 1 bar, of rigid rotors with unscaled harmonic vibrations, each in one conformer. The entropy of modes under about 100 cm⁻¹ is damped by Grimme's formula. All the methods share these terms.", "rates": "Transition-state theory from the free reactants over each saddle, with Eckart's tunnelling. That is in series with their meeting, as hard spheres 5 Å across, and with the products' parting, by detailed balance with such a meeting (or for a single product, with its falling apart at kT/h). They're forward rates, in the limit of high pressure, with any complex in a steady state. An error of 10 kJ/mol changes one eightfold at 300 °C. The shared entropies' error can be tenfold too, and isn't in the spread."}, "known_errors": ["Against measurements on small molecules, ωB97M-V missed three of our five marks. Its reaction enthalpies are off by 7 kJ/mol on average (8%) in 27 cases with no transition metal, which passed, and by 20 (24%) in 14 with one, which missed. Its 16 rates of abstraction are off threefold on average, which passed. Its 12 other rates are off twentyfold, and their changes between like cases by 106%, which missed. The worst are its only two of transition metals: Ti(NMe2)4 with NH3 is ten million times too slow, for no known reason, and Fe(CO)4 with H2, which changes spin, 20,000 times too fast. Its 20 activation energies are off by 7 kJ/mol (42%), which missed. In that order CCSD(T), which lacks that Ti case, is off by 6%, 16%, elevenfold, eightfold and 21%. Four more cases have no calculated rate. Nearly all the rates are of silanes and germanes, and none is of Mo, W, Ru, Rh or Ir, nor of an exchange between centres, a silylation, an addition to an oxo or a transfer of O.", "In 47 random cases with a rate, most of them small, a separate search from other random starts gave one over ten times higher in 1 (2%), by 300,000 times, and over ten times lower in 2.", "DFT refines only the potential's lowest saddle for a stage, unless that fails. "], "molecules": {"PtF6": {"spin": "triplet", "other_spins_over_it_kJ_mol": {"singlet, as one determinant that mixes spins (⟨S²⟩ is 1.00 in ωB97M-V), so the pure spin's gap can be twice this": {"ωB97M-V": 18.5, "PW6B95-D3(BJ)": 15.6, "PBE0-D3(BJ)": 16.4, "r²SCAN-D4": 15.9}}, "reacting_bonds": ["Pt–F 1.82 Å, order 0.93"], "charges_e": ["Pt +1.05"], "dipole_D": 0.0, "symmetry_number": 24}, "H2O2": {"spin": "singlet", "reacting_bonds": ["H–O 0.97 Å, order 0.98"], "dipole_D": 1.85, "symmetry_number": 2}, "Pt(OOH)F5": {"spin": "triplet", "other_spins_over_it_kJ_mol": {"singlet, as one determinant that mixes spins (⟨S²⟩ is 1.01 in ωB97M-V), so the pure spin's gap can be twice this": {"ωB97M-V": 1.2, "PW6B95-D3(BJ)": 1.8, "PBE0-D3(BJ)": 2.1, "r²SCAN-D4": 4.7}}, "reacting_bonds": ["Pt–O 2.06 Å, order 0.47; summed over that group's 2 donor atoms, 0.50"], "charges_e": ["Pt +0.88"], "dipole_D": 8.05, "symmetry_number": 1}, "HF": {"spin": "singlet", "reacting_bonds": ["H–F 0.93 Å, order 0.97"], "dipole_D": 1.9, "symmetry_number": 1}}, "reaction_enthalpy_at_298_K_kJ_mol": {"ωB97M-V": -193.4, "PW6B95-D3(BJ)": -177.1, "PBE0-D3(BJ)": -171.6, "r²SCAN-D4": -139.2, "CCSD(T)": -181.6, "range": "54.2 kJ/mol, 31% of their mean size", "signs": "agree"}, "of_which_zero_point_kJ_mol": -6.0, "reaction_entropy_at_298_K_J_mol_K": 5.4, "ωB97M-V_reaction_free_energy_at_1_bar_kJ_mol": {"100 °C": -195.1, "200 °C": -195.4, "300 °C": -195.9, "400 °C": -196.4}, "paths": [{"whole_spin": "triplet", "tries": 304, "path": "The lowest found. A lower one may exist.", "stages": [{"saddle_between": "the reactants' complex and the products' complex, by descents in DFT", "imaginary_mode_cm-1": "144i", "enthalpy_over_the_free_reactants_at_298_K_kJ_mol": {"ωB97M-V": -123.3, "PW6B95-D3(BJ)": -103.4, "PBE0-D3(BJ)": -90.4, "r²SCAN-D4": -54.9, "CCSD(T)": -99.4, "range": "68.4 kJ/mol, 73% of their mean size", "signs": "agree"}, "of_which_zero_point_kJ_mol": -3.3, "entropy_at_298_K_J_mol_K": -115.8, "parting": ["Pt–F 2.45 Å, order 0.19", "H–O 3.38 Å, order 0.00"], "forming": ["Pt–O 2.77 Å, order 0.11", "H–F 0.95 Å, order 0.89"], "charge_on_the_first_reactants_atoms_e": -0.29, "spin_on_them": 1.0, "structure_Å": "Pt 0.00 0.00 0.00; F 1.55 0.80 0.63; F -1.03 1.33 0.77; F 1.56 -1.89 0.02; F 0.09 1.04 -1.53; F -1.55 -0.86 -0.56; F -0.07 -1.02 1.60; O 0.12 -2.59 -2.34; H 0.21 -2.89 -3.27; O 0.58 -1.37 -2.33; H 1.28 -2.02 0.91"}], "lowest_complexes_found": [{"what": "the reactants' complex", "enthalpy_over_the_free_reactants_at_298_K_kJ_mol": {"ωB97M-V": -244.5, "PW6B95-D3(BJ)": -219.0, "PBE0-D3(BJ)": -221.9, "r²SCAN-D4": -180.4, "range": "64.1 kJ/mol, 30% of their mean size", "signs": "agree"}, "entropy_at_298_K_J_mol_K": -132.6, "parting": ["Pt–F 2.01 Å, order 0.46", "H–O 1.16 Å, order 0.60"], "forming": ["Pt–O 3.67 Å, order 0.00", "H–F 1.20 Å, order 0.41"], "other_bonds_between_the_two": ["F–H 1.42 Å, order 0.20"], "charge_on_the_first_reactants_atoms_e": -0.36, "spin_on_them": 0.99}]}], "rates": {"°C": [100, 200, 300, 400], "log10_rate_constant_cm3_per_molecule_and_s": {"ωB97M-V": [-9.4, -9.3, -9.3, -9.3], "PW6B95-D3(BJ)": [-9.4, -9.3, -9.3, -9.3], "PBE0-D3(BJ)": [-9.4, -9.3, -9.3, -9.3], "r²SCAN-D4": [-9.4, -9.3, -9.3, -9.3], "CCSD(T)": [-9.4, -9.3, -9.3, -9.3], "range": [0.0, 0.0, 0.0, 0.0]}, "ωB97M-V_log10_chance_per_collision": [0.0, 0.0, 0.0, 0.0], "ωB97M-V_limited_at_300_°C_by": "the reactants' meeting, so this is only a ceiling, and the need to line up can make the real rate far lower", "ωB97M-V_tunnelling_factor_at_the_highest_saddle": [1.0, 1.0, 1.0, 1.0]}, "doubts": ["An open 5d shell has strong spin–orbit coupling, which is left out, and can move these energies by tens of kJ/mol.", "Some of these results are doubtful; see the notes after them."], "notes_on_the_results": {"doubts": ["In ωB97X-D3(BJ) Pt(OOH)F5 has a triplet form at least 120 kJ/mol lower, in which one O–H bond has parted, so it may not last.", "Its highest saddle lies below the free reactants in electronic energy, where transition-state theory overstates the rate. No barrier was sought on the way into the complex before it."]}, "run_times": ["search over shapes, conformers and spins, with the learned potential OrbMol-v2, 4 runs (2 to 9 atoms): 12 to 47 s each on 4 vCPUs (AMD EPYC, Intel Xeon).", "ωB97X-D3(BJ) relaxations and vibrations, and single points in four functionals, in PySCF (7 atoms): 4,288 s on 16 vCPUs (AMD EPYC).", "ωB97X-D3(BJ) relaxations and vibrations, and single points in four functionals, in PySCF, 2 runs (2 to 4 atoms): 10 to 23 s each on 4 vCPUs (AMD EPYC).", "ωB97X-D3(BJ) relaxations and vibrations, and single points in four functionals, in PySCF (9 atoms): 2,427 s on 8 vCPUs (AMD EPYC).", "search for a reaction's path, with the learned potential OrbMol-v2, 2 runs (11 atoms): 492 to 604 s each on 16 vCPUs (AMD EPYC).", "ωB97X-D3(BJ) saddle search and vibrations, and single points in four functionals, in PySCF, 2 runs (11 atoms): 4,488 to 4,814 s each on 16 vCPUs (AMD EPYC).", "ωB97X-D3(BJ) relaxation of a complex, its vibrations, and single points in four functionals, in PySCF, 2 runs (11 atoms): 1,763 to 1,808 s each on 16 vCPUs (AMD EPYC).", "CCSD(T) in a triple-zeta basis, and MP2 in that and a quadruple-zeta one, in PySCF, 2 runs (9 to 11 atoms): 6,889 to 17,452 s each on 32 vCPUs (AMD EPYC).", "CCSD(T) in a triple-zeta basis, and MP2 in that and a quadruple-zeta one, in PySCF (7 atoms): 3,444 s on 16 vCPUs (AMD EPYC).", "CCSD(T) in a triple-zeta basis, and MP2 in that and a quadruple-zeta one, in PySCF, 2 runs (2 to 4 atoms): 4 to 10 s each on 4 vCPUs (AMD EPYC)."]}